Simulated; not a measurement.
{"formula": "Sr2Sb2O2Te3", "space_group": "C2/m", "property": "Bader charges", "method": {"name": "r²SCAN+rVV10, with Bader's analysis of the density", "program": "our DFT code", "known_error": "In our tests on over 100 crystals, our DFT code's and VASP's mean charges of an element differed by 0.01 e in the median, and by about 0.3 e at most, in perchlorates, where our DFT code's match a calculation with all the electrons."}, "notes": ["Sites are numbered by element in the order of the structure's list, and are given only where an element's atoms differ by 0.05 e or more.", "A Bader charge is not an oxidation state: in a salt it's usually smaller, and in an alloy it also counts how the atoms share the space.", "Our own script averages the atoms' charges, and gives any maximum of the density on a bond between two like atoms of a non-metal or metalloid to those atoms.", "The values leave out spin–orbit coupling.", "The remaining notes are on the crystal's structure and ground state.", "Without spin–orbit coupling, a narrow gap in r²SCAN+rVV10 of a compound of Sb, Te, Hg or Tl can be too wide as well as too narrow."], "structure": {"cell": {"a": 13.977, "b": 4.225, "c": 9.596, "beta": 121.16}, "sites": [["Sr", "4i", 0.1167, 0, 0.4064], ["Sb", "4i", 0.3103, 0, 0.8535], ["O", "4i", 0.3122, 0, 0.6483], ["Te", "2a", 0, 0, 0], ["Te", "4i", 0.3706, 0, 0.2849]], "relaxed_in": "r²SCAN+rVV10", "starting_structure": "a guess, made by putting other elements into another crystal's structure, and relaxing or resizing it with learned potentials"}, "values": {"mean_charges_e": {"Sr": 1.56, "Sb": 1.08, "O": -1.38, "Te": -0.84}, "charges_of_unlike_sites_e": {"Te1": -0.75, "Te2": -0.89}, "mean_basin_volumes_Å3": {"Sr": 18.8, "Sb": 24.1, "O": 15.6, "Te": 41.8}}, "ground_state": {"method": "r²SCAN+rVV10", "program": "our DFT code", "energy_above_hull_meV_per_atom": 0, "magnetic_order": "none"}, "run_times": {"this_property": ["Our DFT code, r²SCAN+rVV10 single point with Bader charges (9 atoms, 189 k-points): 10 s on 16 vCPUs (AMD EPYC)."]}}